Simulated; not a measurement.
{"property": "energy of slip along a plane", "host": "BP", "host_structure": "zinc-blende", "slip": "slip by 1/2[1 -1 0] on (1 1 0)", "series": ["The slip by 1/2[1 -1 0] on (1 1 0) in zinc-blende crystals", "Slip in zinc-blende BP"], "definition": "It's the generalised stacking-fault energy: the excess over the perfect crystal, for each unit of area, as the crystal above a plane slips on that below. Its highest value is the unstable fault energy, and isn't a dislocation's Peierls barrier. On the straight path the atoms and the cell relax only along the normal. Its second half mirrors its first. On the free path they also relax sideways, at right angles to the vector. No atom relaxes along the vector, and the plane keeps its smallest cell, so a lower route may exist.", "method": "r²SCAN, with plane waves and PAW, in a leaning periodic cell of 28 atoms with no vacuum, and one slip plane in its 22 Å. The learned potential PET-MAD mapped 121 shifts, up to 1.1 Å to either side of the straight path. Its lowest route gave the free path's starts. The plane waves faded out smoothly about a cutoff of 300 eV, with Gaussian smearing of 0.05 eV, and energies are taken to zero width. It was relaxed on 8×6×1 k-points, and its energy is on 14×10×1. The DFT code's search for lower electronic states ran on each final structure, and included magnetic ones. HSE06, PBEsol and LDA repeated the highest points as single points on r²SCAN's structures, at 300, 300 and 300 eV. The structures were scaled by 0.996 for PBEsol and 0.990 for LDA, which brings the pure host to that functional's own volume. HSE06 took the coarser mesh, and its energies add r²SCAN's change from that to the finer one. There is no spin–orbit coupling, and no vibration or temperature. Neighbours are listed out to 2.40 Å, or to 1.22 times the nearest one's distance if that is more.", "known_errors": "The energy of slip hasn't been checked against measurements. Cells half as long again moved six curves' tops by 0.3% on average. A search on a wider grid, with about four times the points, found no lower unbroken path for any of 20 curves drawn at random.", "geometry_r2SCAN": {"vector_in_the_printed_cells_ang": [3.208, 0.0, 0.0], "its_length_ang": 3.208, "gap_between_the_atomic_planes_ang": 1.604}, "straight_path": {"highest_energy_mJ_per_m2": {"r2SCAN": 4947, "HSE06": 5168, "PBEsol": 4681, "LDA": 4831}, "agreement": "The methods agree on the sign. They span 487, or 10% of their mean size.", "its_share_of_the_vector": 0.5, "steepest_slope_r2SCAN_GPa": 50.61, "curve_r2SCAN": {"share_of_the_vector": [0.083, 0.167, 0.25, 0.333, 0.417, 0.5], "energy_mJ_per_m2": [236, 937, 2052, 3384, 4512, 4947], "restoring_stress_GPa": [17.62, 34.58, 47.69, 49.3, 31.25, -0.28], "expansion_along_the_normal_ang": [0.0, -0.01, -0.01, 0.04, 0.17, 0.33], "gap_on_the_mesh_eV": [1.4, 1.14, 0.69, 0.19, 0.0, 0.0], "shortest_distance_across_the_plane_ang": ["B–P 1.98", "B–P 2.03", "B–P 2.12", "B–P 2.29", "B–P 2.57", "B–P 2.84"]}, "at_the_highest_point_r2SCAN": {"on_the_coarser_mesh_mJ_per_m2": 4935, "nearest_inequivalent_atoms": [{"element": "B", "height_ang": -1.14, "neighbours_ang": "1 P at 1.875, 2 P at 1.968", "bader_charge_e": 0.53}, {"element": "P", "height_ang": -1.03, "neighbours_ang": "3 B at 1.969", "bader_charge_e": -0.43}, {"element": "P", "height_ang": 0.91, "neighbours_ang": "3 B at 1.969", "bader_charge_e": -0.43}, {"element": "B", "height_ang": 1.03, "neighbours_ang": "1 P at 1.875, 2 P at 1.968", "bader_charge_e": 0.53}, {"element": "P", "height_ang": 2.52, "neighbours_ang": "1 B at 1.875, 3 B at 1.963", "bader_charge_e": -0.72}, {"element": "B", "height_ang": 2.53, "neighbours_ang": "1 P at 1.954, 2 P at 1.964, 1 P at 1.970", "bader_charge_e": 0.63}], "cell_ang": [[3.208, 0.0, 0.0], [0.0, 4.536, 0.0], [-1.604, 0.0, 22.782]], "atoms_ang": ["B 1.604 2.268 0.639", "P 0.000 3.402 0.637", "B 0.000 0.000 2.241", "P 1.604 1.134 2.243", "B 1.604 2.268 3.847", "P 0.000 3.402 3.845", "B 0.000 0.000 5.447", "P 1.604 1.134 5.451", "B 1.604 2.268 7.049", "P 0.000 3.402 7.054", "B 0.000 0.000 8.644", "P 1.604 1.134 8.649", "B 1.604 2.268 10.142", "P 0.000 3.402 10.256", "B 1.604 0.000 12.311", "P 0.000 1.134 12.198", "B 0.000 2.268 13.810", "P 1.604 3.402 13.805", "B 1.604 0.000 15.405", "P 0.000 1.134 15.400", "B 0.000 2.268 17.007", "P 1.604 3.402 17.003", "B 1.604 0.000 18.607", "P 0.000 1.134 18.609", "B 0.000 2.268 20.213", "P 1.604 3.402 20.211", "B 1.604 0.000 21.815", "P 0.000 1.134 21.817"]}}, "free_path": "It leapt 2.3 Å sideways between two points, past a ridge that wasn't calculated, so it gives no barrier.", "perfect_crystal_r2SCAN": {"space_group": "F-43m (216)", "unstrained_cell_to_which_the_indices_refer": {"a_ang": 4.536, "b_ang": 4.536, "c_ang": 4.536, "alpha": 90.0, "beta": 90.0, "gamma": 90.0}, "bulk_modulus_at_fixed_shape_and_sites_GPa": 169, "unstrained_gap_eV": 1.41, "atoms": [{"element": "B", "neighbours_ang": "4 P at 1.964", "bader_charge_e": 0.68}, {"element": "P", "neighbours_ang": "4 B at 1.964", "bader_charge_e": -0.68}]}, "run_times": ["r²SCAN relaxation of the perfect crystal, in the DFT code (2 atoms): 7 s on 8 vCPUs (AMD EPYC).", "a search of paths of slip on the learned potential PET-MAD (16 atoms): 36 s on 16 vCPUs (AMD EPYC).", "r²SCAN single points of the perfect crystal, in the DFT code (28 atoms): 19 s on 8 vCPUs (AMD EPYC 9755).", "r²SCAN relaxations and single points along a slip, in the DFT code, 19 runs (28 atoms): 32 to 143 s each on 16 vCPUs (AMD EPYC, Intel Xeon, Intel Xeon 6975P-C, Intel Xeon Platinum 8488C).", "HSE06 single points on r²SCAN's structures, in the DFT code (28 atoms): 92 s on 16 vCPUs (AMD EPYC).", "PBEsol search for the perfect crystal's volume, in the DFT code (2 atoms): 4 s on 8 vCPUs (AMD EPYC).", "PBEsol single points on r²SCAN's structures, in the DFT code (28 atoms): 70 s on 16 vCPUs (Intel Xeon 6975P-C).", "LDA search for the perfect crystal's volume, in the DFT code (2 atoms): 3 s on 8 vCPUs (AMD EPYC).", "LDA single points on r²SCAN's structures, in the DFT code (28 atoms): 87 s on 16 vCPUs (Intel Xeon Platinum 8488C)."]}